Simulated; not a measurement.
{"formula": "Cs2Li2GeS4", "space_group": "P-1", "property": "Bader charges", "method": {"name": "r²SCAN+rVV10, with Bader's analysis of the density", "program": "our DFT code", "known_error": "In our tests on over 100 crystals, our DFT code's and VASP's mean charges of an element differed by 0.01 e in the median, and by about 0.3 e at most, in perchlorates, where our DFT code's match a calculation with all the electrons."}, "notes": ["Sites are numbered by element in the order of the structure's list, and are given only where an element's atoms differ by 0.05 e or more.", "A Bader charge is not an oxidation state: in a salt it's usually smaller, and in an alloy it also counts how the atoms share the space.", "Our own script averages the atoms' charges, and gives any maximum of the density on a bond between two like atoms of a non-metal or metalloid to those atoms.", "The remaining notes are on the crystal's structure and ground state.", "The gap in r²SCAN+rVV10 is typically 20 to 30% too narrow, by our tests."], "values": {"mean_charges_e": {"Cs": 0.81, "Li": 0.88, "Ge": 1.42, "S": -1.2}, "charges_of_unlike_sites_e": {"S1": -1.26, "S2": -1.08, "S3": -1.26, "S4": -1.2}, "mean_basin_volumes_Å3": {"Cs": 37.7, "Li": 3.6, "Ge": 12.8, "S": 35.8}}, "structure": {"cell": {"a": 6.849, "b": 6.847, "c": 10.565, "alpha": 87.04, "beta": 75.11, "gamma": 86.48}, "sites": [["Cs", "2i", 0.0169, 0.3507, 0.2272], ["Cs", "2i", 0.2699, 0.205, 0.5563], ["Li", "2i", 0.2199, 0.0629, 0.9148], ["Li", "2i", 0.4251, 0.6889, 0.955], ["Ge", "2i", 0.3608, 0.8209, 0.2301], ["S", "2i", 0.1304, 0.8477, 0.1106], ["S", "2i", 0.2332, 0.698, 0.4256], ["S", "2i", 0.3786, 0.3668, 0.8854], ["S", "2i", 0.4979, 0.105, 0.2375]], "relaxed_in": "r²SCAN+rVV10", "starting_structure": "a guess, made by putting other elements into another crystal's structure, and relaxing or resizing it with learned potentials"}, "ground_state": {"method": "r²SCAN+rVV10", "program": "our DFT code", "energy_above_hull_meV_per_atom": 0, "magnetic_order": "none"}, "run_times": {"this_property": ["Our DFT code, r²SCAN+rVV10 single point with Bader charges (18 atoms, 90 k-points): 14 s on 16 vCPUs (AMD EPYC)."]}}